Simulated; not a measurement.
{"title": "F dissolved in NbO-type WN, between its sites and at its vacancies", "series": ["F in conducting nitrides, at vacancies", "F in conducting nitrides, between the sites", "Light impurities in NbO-type WN, at N vacancies", "Light impurities in NbO-type WN, at W vacancies", "Light impurities in NbO-type WN, between the sites"], "method": "Plane-wave PAW DFT in VASP 6.6.1, in a neutral periodic cell of the ideal crystal, of fixed size, with no spin–orbit coupling. The supercells have no spin, though PBEsol tested the guest's main structures for a moment. The learned potentials PET-MAD-S 1.6 and PET-OMAD-S 1.0 proposed structures and shaped the optimiser's steps, and give none of the values. r²SCAN relaxed them with quicker settings: a coarse 2×2×2 k-mesh, a smearing of 0.2 eV, a cutoff of 400 eV, and softer PAW datasets, some with fewer semicore shells. Those also gave the guest's force constants, by central differences with the host held still. Its final energies are single points at 500 eV, with the recommended or harder datasets, on a 5×5×5 mesh in the coarse mesh's density (Harris's energy), extrapolated from a smearing of 0.1 eV to none. For those each structure was given any symmetry that it had within 0.1 Å, and stretched to those datasets' lattice, which was relaxed at 800 eV. r²SCAN+rVV10, PBEsol and RPBE gave single points at those structures on the coarse mesh, stretched to each one's own lattice (for r²SCAN+rVV10 only to first order, by the pressure), and take r²SCAN's correction for the mesh and its force constants. Each relaxed its own gases and elements.", "search": "Each potential relaxed the guest from starts all over the crystal and within 2.8 Å of each vacancy, and shook the lowest forms. Forms with a neighbour of another element in the vacancy, and the guest at that neighbour's site, were also sought. r²SCAN screened the unlike low ones by single points, and relaxed the likeliest. A lower form can be missed, and the guest meets no other defect or guest. Twenty random cases were searched again, harder and from another seed but with the same potentials. They gave no lower interstitial, and one trap that was 0.04 eV lower. ", "definitions": "A solution energy is that of putting one guest atom in the crystal, in the lowest form found, and is positive where that costs energy. It's static unless it has the zero-point energies, of the guest and the gas alone. At a vacancy the guest may take the empty site or lie beside it, and the removed atom joins its own pure element (N₂ gas; body-centred cubic W), so those energies are lower in a crystal that is poor in that element, and the sites are not for one equilibrium. A binding energy is that gained when an interstitial guest meets a vacancy that is already there. A solubility is the guests per host atom in equilibrium with 1 bar of each named gas, for an ideal gas and guests that don't meet. Above about −2 it only says how far the guest's activity must fall for the solution to be dilute, and any compound that the guest forms with the host would cap it. Values at a temperature count the guest's own harmonic vibrations and its equivalent places, but not the host's vibrations, expansion, melting or changes of phase, which can be worth a decade or two. A relaxation volume is the defect's swelling of the crystal at a fixed shape: the rise in the cell's pressure times its volume, over the bulk modulus for an even scaling of the perfect crystal. A free crystal's can differ much where the crystal is anisotropic or its atoms shift under pressure, and a small one even in sign. The strain energy is roughly what the even swelling would release, and hasn't been taken off.", "known_errors": "We found no sound measurement for this sort of guest and host, so these values are unchecked. In tests, a still finer mesh moved solution and binding energies by up to 0.07 eV (6%) in eight cases, harder datasets at 600 eV by up to 0.04 eV (1%) in six, and a self-consistent density moved five solution energies by up to 0.03 eV (1%). Seventeen metals' vacancies were within 3% of a second program's. The fine mesh's own correction can be 0.6 eV (20 to 60%), so the other methods, which borrow it, aren't wholly independent. The cell's size wasn't tested. Relaxation volumes come from the coarse mesh, and were up to 12% off for five interstitials, and probably about 20% for copper's vacancy, though one doubtful test gave 50%.", "doubts": ["Some of these results are doubtful; see the notes after them."], "host": {"name": "NbO-type WN", "structure": "NbO type, which is rock salt with ordered vacancies on a quarter of both sites", "space_group": "Pm-3m (221)", "r²SCAN lattice constants, Å": [4.107, 4.107, 4.107], "r²SCAN bulk modulus, under a uniform stretch with no relaxation, GPa": 372, "supercell": "96 sites, about 12 Å or more from their images", "formation energy, eV per atom": {"r²SCAN": -0.45, "r²SCAN+rVV10": -0.51, "PBEsol": -0.54, "RPBE": -0.23}, "r²SCAN mean Bader charges, e": {"W": 1.46, "N": -1.46}}, "forms": {"as an interstitial": {"solution energy, eV": {"from F₂ gas": {"static": {"r²SCAN": -1.2, "r²SCAN+rVV10": -1.26, "PBEsol": -0.72, "RPBE": -0.34}, "with zero-point energies": {"r²SCAN": -1.17, "r²SCAN+rVV10": -1.23, "PBEsol": -0.69, "RPBE": -0.3}}, "from HF, leaving H₂": {"static": {"r²SCAN": 1.62, "r²SCAN+rVV10": 1.56, "PBEsol": 2.08, "RPBE": 2.36}, "with zero-point energies": {"r²SCAN": 1.57, "r²SCAN+rVV10": 1.51, "PBEsol": 2.03, "RPBE": 2.31}}}, "agreement": "r²SCAN, r²SCAN+rVV10, PBEsol and RPBE put the static solution energy from F₂ gas from -1.26 to -0.34 eV, a spread of 77% of r²SCAN's value.", "log₁₀ of the solubility in this form": {"under F₂": {"100 °C": {"r²SCAN": 11.9, "r²SCAN+rVV10": 12.6, "PBEsol": 5.3, "RPBE": 0.2}, "400 °C": {"r²SCAN": 4.8, "r²SCAN+rVV10": 5.2, "PBEsol": 1.2, "RPBE": -1.7}, "800 °C": {"r²SCAN": 1.6, "r²SCAN+rVV10": 1.9, "PBEsol": -0.7, "RPBE": -2.5}}, "under HF and H₂": {"100 °C": {"r²SCAN": -25.5, "r²SCAN+rVV10": -24.7, "PBEsol": -31.8, "RPBE": -35.6}, "400 °C": {"r²SCAN": -16.1, "r²SCAN+rVV10": -15.6, "PBEsol": -19.5, "RPBE": -21.6}, "800 °C": {"r²SCAN": -11.6, "r²SCAN+rVV10": -11.3, "PBEsol": -13.8, "RPBE": -15.1}}}, "r²SCAN's lowest form": {"form": "The guest is on a site of N, 0.03 Å from its centre. An atom of N (2.9 Å from the guest) lies off the sites, or shares one.", "guest's nearest atoms' distances, Å": {"W": [2.2, 2.2, 2.25, 2.25], "N": [2.86]}, "guest's Bader charge, e": -0.8, "guest's Bader volume, Å³": 9.5, "quanta of the guest's vibrations, meV": [29, 44, 51], "relaxation volume, Å³": 7.1, "strain energy of the fixed cell, eV": 0.05, "atoms around the guest (x y z from it, Å)": "W 0.00 -0.20 2.19; W 0.00 2.19 -0.20; W 0.00 -2.25 0.02; W 0.00 0.02 -2.25; N 0.00 2.02 2.02; N -2.03 -0.02 2.03; N 2.03 2.03 -0.02; N 2.03 -0.02 2.03; N -2.03 2.03 -0.02; N -2.03 -2.06 -0.02; N 2.03 -0.02 -2.06; N -2.03 -0.02 -2.06; N 2.03 -2.06 -0.02"}}, "at the N vacancy": {"lone vacancy's formation energy, eV": {"r²SCAN": 3.07, "r²SCAN+rVV10": 3.27, "PBEsol": 3.22, "RPBE": 2.43}, "solution energy, with the making of the vacancy, eV": {"from F₂ gas": {"static": {"r²SCAN": -1.41, "r²SCAN+rVV10": -1.31, "PBEsol": -0.92, "RPBE": -1.22}, "with zero-point energies": {"r²SCAN": -1.38, "r²SCAN+rVV10": -1.28, "PBEsol": -0.89, "RPBE": -1.19}}, "from HF, leaving H₂": {"static": {"r²SCAN": 1.42, "r²SCAN+rVV10": 1.51, "PBEsol": 1.88, "RPBE": 1.47}, "with zero-point energies": {"r²SCAN": 1.36, "r²SCAN+rVV10": 1.46, "PBEsol": 1.83, "RPBE": 1.42}}}, "binding energy, eV": {"static": {"r²SCAN": 3.27, "r²SCAN+rVV10": 3.32, "PBEsol": 3.43, "RPBE": 3.32}, "with zero-point energies": {"r²SCAN": 3.27, "r²SCAN+rVV10": 3.32, "PBEsol": 3.43, "RPBE": 3.32}}, "agreement": "r²SCAN, r²SCAN+rVV10, PBEsol and RPBE put the static binding energy from 3.27 to 3.43 eV, a spread of 5% of r²SCAN's value.", "log₁₀ of the vacancies per host atom that would trap half of the guests": {"100 °C": {"r²SCAN": -43.9, "r²SCAN+rVV10": -44.5, "PBEsol": -46.0, "RPBE": -44.5}, "400 °C": {"r²SCAN": -24.2, "r²SCAN+rVV10": -24.5, "PBEsol": -25.3, "RPBE": -24.5}, "800 °C": {"r²SCAN": -15.0, "r²SCAN+rVV10": -15.3, "PBEsol": -15.8, "RPBE": -15.3}}, "in r²SCAN": {"form": "The guest is on a site of N, 0.0 Å from its centre.", "guest's nearest atoms' distances, Å": {"W": [2.23, 2.23, 2.23, 2.23], "N": [2.88, 2.88, 2.88, 2.88, 2.88, 2.88, 2.88, 2.88]}, "guest's Bader charge, e": -0.8, "guest's Bader volume, Å³": 9.6, "quanta of the guest's vibrations, meV": [31, 47, 47], "relaxation volume, Å³": 3.4, "strain energy of the fixed cell, eV": 0.01, "atoms around the guest (x y z from it, Å)": "W 2.23 0.00 0.00; W 0.00 2.23 0.00; W -2.23 0.00 0.00; W 0.00 -2.23 0.00; N 2.04 0.00 2.03; N -2.04 0.00 -2.03; N 0.00 2.04 2.03; N 0.00 -2.04 -2.03; N -2.04 0.00 2.03; N 0.00 -2.04 2.03; N 2.04 0.00 -2.03; N 0.00 2.04 -2.03"}}, "at the W vacancy": {"lone vacancy's formation energy, eV": {"r²SCAN": 4.09, "r²SCAN+rVV10": 4.27, "PBEsol": 4.54, "RPBE": 3.71}, "solution energy, with the making of the vacancy, eV": {"from F₂ gas": {"static": {"r²SCAN": -0.45, "r²SCAN+rVV10": -0.35, "PBEsol": 0.34, "RPBE": 0.02}, "with zero-point energies": {"r²SCAN": -0.43, "r²SCAN+rVV10": -0.32, "PBEsol": 0.37, "RPBE": 0.05}}, "from HF, leaving H₂": {"static": {"r²SCAN": 2.37, "r²SCAN+rVV10": 2.47, "PBEsol": 3.14, "RPBE": 2.71}, "with zero-point energies": {"r²SCAN": 2.32, "r²SCAN+rVV10": 2.42, "PBEsol": 3.09, "RPBE": 2.67}}}, "binding energy, eV": {"static": {"r²SCAN": 3.34, "r²SCAN+rVV10": 3.36, "PBEsol": 3.48, "RPBE": 3.36}, "with zero-point energies": {"r²SCAN": 3.34, "r²SCAN+rVV10": 3.36, "PBEsol": 3.48, "RPBE": 3.36}}, "agreement": "r²SCAN, r²SCAN+rVV10, PBEsol and RPBE put the static binding energy from 3.34 to 3.48 eV, a spread of 4% of r²SCAN's value.", "log₁₀ of the vacancies per host atom that would trap half of the guests": {"100 °C": {"r²SCAN": -45.7, "r²SCAN+rVV10": -46.0, "PBEsol": -47.6, "RPBE": -45.9}, "400 °C": {"r²SCAN": -25.6, "r²SCAN+rVV10": -25.8, "PBEsol": -26.7, "RPBE": -25.7}, "800 °C": {"r²SCAN": -16.3, "r²SCAN+rVV10": -16.4, "PBEsol": -17.0, "RPBE": -16.4}}, "in r²SCAN": {"form": "The guest is on a site of N, 0.01 Å from its centre. Site with no atom of its own within 0.7 Å: W (2.1 Å from the guest). An atom of N (2.9 Å from the guest) lies off the sites, or shares one.", "guest's nearest atoms' distances, Å": {"W": [2.18, 2.19, 2.22]}, "guest's Bader charge, e": -0.76, "guest's Bader volume, Å³": 10.7, "quanta of the guest's vibrations, meV": [31, 43, 48], "relaxation volume, Å³": 2.3, "strain energy of the fixed cell, eV": 0.01, "atoms around the guest (x y z from it, Å)": "W -2.18 -0.03 0.00; W -0.11 -2.18 0.00; W -0.04 2.22 0.00; N 0.01 2.02 2.03; N 0.01 2.02 -2.03; N -2.04 -0.01 -2.03; N -2.04 -0.01 2.03; N 0.00 -2.05 -2.04; N 0.00 -2.05 2.04; N 2.04 0.01 2.09; N 2.04 0.01 -2.09; N 2.03 -2.11 0.00"}}}, "notes_on_the_results": {"doubts": ["This crystal has empty places, and in the lowest interstitial at least one of its atoms has left its own site, which may take a high barrier. By the quicker settings, the guest in the undisturbed crystal lies about 2.6 eV higher, and would have a higher solution energy, a stronger binding to vacancies and perhaps a lower barrier, by up to that much."]}, "run_times": ["a perfect crystal, relaxed in r²SCAN in VASP, 3 runs (1 to 6 atoms): 75 to 415 s each on 32 vCPUs (AMD EPYC).", "a perfect crystal, relaxed in PBEsol in VASP, 2 runs (1 to 6 atoms): 55 to 109 s each on 32 vCPUs (AMD EPYC).", "a perfect crystal, relaxed in RPBE in VASP, 2 runs (1 to 6 atoms): 168 to 188 s each on 32 vCPUs (AMD EPYC).", "a perfect crystal, relaxed in r²SCAN+rVV10 in VASP, 2 runs (1 to 6 atoms): 73 to 269 s each on 32 vCPUs (AMD EPYC).", "a reference gas, relaxed in r²SCAN in VASP, with its vibrations, 4 runs (2 atoms): 197 to 355 s each on 16 vCPUs (AMD EPYC, Intel Xeon).", "a reference gas, relaxed in PBEsol in VASP, with its vibrations, 4 runs (2 atoms): 131 to 195 s each on 16 vCPUs (AMD EPYC, Intel Xeon).", "a reference gas, relaxed in RPBE in VASP, with its vibrations, 4 runs (2 atoms): 90 to 185 s each on 16 vCPUs (AMD EPYC).", "a reference gas, relaxed in r²SCAN+rVV10 in VASP, with its vibrations, 4 runs (2 atoms): 550 to 1,448 s each on 16 vCPUs (AMD EPYC).", "single points in r²SCAN and r²SCAN+rVV10 in VASP, with Bader charges by critic2, and r²SCAN's levels on the fine mesh, 8 runs (95 to 97 atoms): 2,081 to 5,578 s each on 32 vCPUs (AMD EPYC, Intel Xeon).", "a PBEsol single point in VASP, on the coarse mesh, 8 runs (95 to 97 atoms): 477 to 728 s each on 16 vCPUs (AMD EPYC, Intel Xeon).", "a RPBE single point in VASP, on the coarse mesh, 8 runs (95 to 97 atoms): 733 to 1,941 s each on 16 vCPUs (AMD EPYC, Intel Xeon).", "a search for forms and paths with the learned potential PET-MAD-S 1.6, which only proposes structures (97 atoms): 1,346 s on 8 vCPUs (AMD EPYC).", "a search for forms and paths with the learned potential PET-OMAD-S 1.0, which only proposes structures (97 atoms): 1,304 s on 8 vCPUs (AMD EPYC).", "the choice of the next runs, with any further paths from the learned potential PET-MAD-S 1.6, 7 runs: 4 to 6 s each on 4 vCPUs (AMD EPYC, Intel Xeon).", "a r²SCAN single point in VASP, to screen a proposed structure, 47 runs (95 to 97 atoms): 427 to 2,059 s each on 16 vCPUs (AMD EPYC, Intel Xeon).", "a r²SCAN relaxation in VASP, with the guest's force constants, 5 runs (96 to 97 atoms): 2,229 to 3,131 s each on 32 vCPUs (AMD EPYC, Intel Xeon).", "a r²SCAN search for a saddle in VASP, with the guest's force constants and a descent to its ends, 3 runs (97 atoms): 3,352 to 11,950 s each on 32 vCPUs (AMD EPYC).", "PBEsol single points in VASP, with and without spin, 4 runs (96 to 97 atoms): 989 to 1,856 s each on 16 vCPUs (AMD EPYC, Intel Xeon).", "a search for single sites' forms with the learned potential PET-MAD-S 1.6, which only proposes structures, 2 runs (95 atoms): 425 to 642 s each on 4 vCPUs (AMD EPYC).", "a search for single sites' forms with the learned potential PET-OMat-S 1.0, which only proposes structures, 2 runs (95 atoms): 342 to 377 s each on 4 vCPUs (AMD EPYC).", "a r²SCAN relaxation in VASP, 2 runs (95 atoms): 1,080 to 1,667 s each on 32 vCPUs (AMD EPYC).", "a search for the guest's forms at a vacancy with the learned potential PET-MAD-S 1.6, which only proposes structures, 4 runs (96 atoms): 130 to 330 s each on 8 vCPUs (AMD EPYC, Intel Xeon).", "a search for the guest's forms at a vacancy with the learned potential PET-OMAD-S 1.0, which only proposes structures, 2 runs (96 atoms): 137 to 163 s each on 8 vCPUs (AMD EPYC, Intel Xeon)."]}